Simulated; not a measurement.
{"formula": "Mn3C", "space_group": "P6_322", "property": "Bader charges", "method": {"name": "r²SCAN, with Bader's analysis of the density", "program": "our DFT code", "known_error": "In our tests on over 100 crystals, our DFT code's and VASP's mean charges of an element differed by 0.01 e in the median, and by about 0.3 e at most, in perchlorates, where our DFT code's match a calculation with all the electrons."}, "notes": ["A Bader charge is not an oxidation state: in a salt it's usually smaller, and in an alloy it also counts how the atoms share the space.", "Our own script averages the atoms' charges, and gives any maximum of the density on a bond between two like atoms of a non-metal or metalloid to those atoms.", "Electrons between the atoms, as in an electride, count as an atom's unless the density has a maximum there.", "The remaining notes are on the crystal's structure and ground state.", "r²SCAN can give a metal moments that are too large, or that the real one lacks, and can choose the wrong order."], "caution": "The crystal's structure or ground state is in some doubt; see the notes after the results.", "structure": {"cell": {"a": 4.903, "c": 4.511}, "sites": [["Mn", "6g", 0.3278, 0, 0], ["C", "2c", "1/3", "2/3", 0.25]], "relaxed_in": "r²SCAN", "starting_structure": "a guess, made by putting other elements into another crystal's structure, and relaxing or resizing it with learned potentials"}, "values": {"mean_charges_e": {"Mn": 0.55, "C": -1.64}, "mean_basin_volumes_Å3": {"Mn": 12.1, "C": 10.5}}, "ground_state": {"method": "r²SCAN", "program": "our DFT code", "energy_above_hull_meV_per_atom": 60, "magnetic_order": "antiferromagnetic"}, "notes_on_the_results": {"notes": ["The remaining notes are on the crystal's structure and ground state.", "In its magnetic order, a distortion strains the crystal by up to 1.7% and shifts atoms by up to 0.08 Å, which is averaged out in the structure that is given."]}, "run_times": {"this_property": ["Our DFT code, r²SCAN single point with Bader charges (16 atoms, 550 k-points, spin-polarised): 61 s on 16 vCPUs (AMD EPYC)."]}}